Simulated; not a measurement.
{"property": "segregation of a dopant, solute or vacancy to a planar fault", "host": "GaN", "host_structure": "wurtzite", "fault": "I2 stacking fault on (0 0 0 1)", "guest": "Se on a site of N, at a charge of +1", "series": ["Guests on sites of N at the I2 stacking fault on (0 0 0 1) in wurtzite GaN"], "definition": "A segregation energy is that of the cell with the guest at a site, less that with it at the reference, 12.6 Å from the fault's middle. A negative one means that the fault binds the guest. The cell has a uniform background of opposite charge, and no free carriers. The record is for this charge alone, which needn't be the stable one. The fault is polar: in r²SCAN an electron's potential energy steps by −0.191 eV across it, as the height rises towards the cation face. So a positive guest lies 0.191 eV higher anywhere above the fault, until free carriers screen the step. Its energies are shifted to count from the crystal on the other side, with the repeated cell's own field taken out. Every method takes r²SCAN's step, so they agree more than they otherwise would.", "method": "r²SCAN, with plane waves and PAW, in a fixed periodic cell of 240 sites, in which the faults lie 26 Å apart and the guest 11.0 Å from its images. The learned potential PET-MAD, which knows no charge, relaxed 24 starts, with the guest or its neighbours pushed off each site. r²SCAN relaxed every atom, from each ideal site, shaken and without symmetry. The plane waves faded out smoothly about a cutoff of 510 eV, with Gaussian smearing of 0.01 eV, and energies are taken to zero width. The k-mesh was 2×2×1, shifted off Γ. The DFT code's search for lower electronic states ran on each final structure, and included magnetic ones. HSE06 and PBEsol repeated the main sites as single points on r²SCAN's structures, at 480 and 480 eV. The structures were scaled by 1.000 for PBEsol, which brings the pure host to that functional's own volume. There is no spin–orbit coupling, and no vibration or temperature. Neighbours are listed out to 2.37 Å, or to 1.22 times the nearest one's distance if that is more.", "known_errors": "No segregation energy has been checked against a measurement. Wider or longer cells moved ten guests' energies by 0.003 eV (3%) on average, and at most by 0.019. A search with about three times the starts, and harder shakes, changed one of 32 cases drawn at random by over 0.01 eV: an interstitial H, by 0.08. None of those guests had a lone pair.", "segregation_energy_on_the_site_nearest_the_fault's_middle_eV": {"r2SCAN": -0.004, "HSE06": -0.025, "PBEsol": 0.016}, "agreement": "The methods disagree on the sign. They span 0.041, or 273% of their mean size.", "lowest_site_near_the_fault": {"height_ang": -2.92, "segregation_energy_eV": {"r2SCAN": -0.028, "HSE06": -0.038, "PBEsol": -0.014}}, "sites": [{"height_ang": -0.32, "segregation_energy_eV": {"r2SCAN": -0.004, "HSE06": -0.025, "PBEsol": 0.016}, "r2SCAN": {"without_the_guest": {"stacking": "cubic", "neighbours_ang": "3 Ga at 1.947, 1 Ga at 1.954", "bader_charge_e": -1.66}, "neighbours_ang": "3 Ga at 2.313, 1 Ga at 2.343", "move_off_the_site_ang": 0.04, "bader_charge_e": -0.91, "gap_on_a_mesh_that_misses_the_band_edges_eV": 2.81}}, {"height_ang": 2.27, "segregation_energy_eV": {"r2SCAN": 0.156, "HSE06": 0.15, "PBEsol": 0.16}, "r2SCAN": {"without_the_guest": {"stacking": "cubic", "neighbours_ang": "3 Ga at 1.947, 1 Ga at 1.954", "bader_charge_e": -1.66}, "neighbours_ang": "3 Ga at 2.317, 1 Ga at 2.324", "move_off_the_site_ang": 0.03, "bader_charge_e": -0.92, "gap_on_a_mesh_that_misses_the_band_edges_eV": 2.78}}, {"height_ang": -2.92, "segregation_energy_eV": {"r2SCAN": -0.028, "HSE06": -0.038, "PBEsol": -0.014}, "r2SCAN": {"without_the_guest": {"stacking": "hexagonal", "neighbours_ang": "3 Ga at 1.946, 1 Ga at 1.952", "bader_charge_e": -1.66}, "neighbours_ang": "3 Ga at 2.313, 1 Ga at 2.345", "move_off_the_site_ang": 0.03, "bader_charge_e": -0.92, "gap_on_a_mesh_that_misses_the_band_edges_eV": 2.85}}, {"height_ang": 4.87, "segregation_energy_eV": {"r2SCAN": 0.226}, "r2SCAN": {"without_the_guest": {"stacking": "hexagonal", "neighbours_ang": "3 Ga at 1.946, 1 Ga at 1.952", "bader_charge_e": -1.67}, "neighbours_ang": "3 Ga at 2.317, 1 Ga at 2.326", "move_off_the_site_ang": 0.03, "bader_charge_e": -0.93, "gap_on_a_mesh_that_misses_the_band_edges_eV": 2.77}}, {"height_ang": -10.69, "segregation_energy_eV": {"r2SCAN": 0.0}, "r2SCAN": {"without_the_guest": {"stacking": "hexagonal", "neighbours_ang": "3 Ga at 1.946, 1 Ga at 1.952", "bader_charge_e": -1.67}, "neighbours_ang": "3 Ga at 2.317, 1 Ga at 2.341", "move_off_the_site_ang": 0.05, "bader_charge_e": -0.93, "gap_on_a_mesh_that_misses_the_band_edges_eV": 2.95}}, {"height_ang": 12.64, "role": "the reference", "stands_at_eV": 0.191, "r2SCAN": {"without_the_guest": {"stacking": "hexagonal", "neighbours_ang": "3 Ga at 1.946, 1 Ga at 1.952", "bader_charge_e": -1.67}, "neighbours_ang": "3 Ga at 2.317, 1 Ga at 2.340", "move_off_the_site_ang": 0.05, "bader_charge_e": -0.93, "gap_on_a_mesh_that_misses_the_band_edges_eV": 2.9}}], "clean_fault_r2SCAN": {"energy_mJ_per_m2": 52.3, "expansion_along_the_normal_ang": 0.009, "volume_for_each_site_ang3": 11.38}, "perfect_crystal_r2SCAN": {"space_group": "P6_3mc (186)", "unstrained_cell_to_which_the_indices_refer": {"a_ang": 3.184, "b_ang": 3.184, "c_ang": 5.184, "alpha": 90.0, "beta": 90.0, "gamma": 120.0}, "bulk_modulus_at_fixed_shape_and_sites_GPa": 197, "unstrained_gap_eV": 2.37}, "structures_r2SCAN": {"about": "The atoms are those nearest the guest, in Å from it, with z along the fault's normal.", "cell_ang": [[9.551, -5.514, 0.0], [0.0, 11.029, 0.0], [-1.592, -0.919, 25.93]], "at_a_height_of_-0.32_ang": ["Se 0.000 0.000 0.000", "Ga 1.879 1.085 0.802", "Ga 0.000 -2.170 0.802", "Ga -1.879 1.085 0.802", "Ga 0.000 0.000 -2.343", "N -1.636 -0.945 -2.632", "N 1.636 -0.945 -2.632", "N 0.000 1.889 -2.632", "N 1.631 2.817 0.033", "N 3.255 0.004 0.033", "N -1.624 -2.821 0.033", "N 1.624 -2.821 0.033", "N -3.255 0.004 0.033", "N -1.631 2.817 0.033", "N 1.630 0.941 2.697", "N 0.000 -1.883 2.697", "N -1.631 0.941 2.697"], "at_the_reference": ["Se 0.000 0.000 0.000", "Ga -1.879 1.084 0.814", "Ga 0.000 -2.169 0.814", "Ga 1.879 1.084 0.814", "Ga 0.000 0.000 -2.340", "N 1.635 0.944 -2.631", "N -1.635 0.944 -2.631", "N 0.000 -1.889 -2.631", "N 1.634 2.814 0.043", "N 3.254 0.008 0.043", "N -1.620 -2.822 0.043", "N 1.620 -2.822 0.043", "N -3.254 0.008 0.043", "N -1.634 2.814 0.043", "Ga 0.000 0.000 3.277", "N -1.628 0.940 2.704", "N 0.000 -1.880 2.704", "N 1.628 0.940 2.704"]}, "run_times": ["r²SCAN relaxation of the perfect crystal, in the DFT code (4 atoms): 12 s on 8 vCPUs (AMD EPYC).", "r²SCAN relaxation of a fault, with single points of it and of the perfect crystal, in the DFT code, 2 runs (20 to 40 atoms): 42 to 134 s each on 16 vCPUs (AMD EPYC).", "a search of a guest's sites and forms on the learned potential PET-MAD (240 atoms): 259 s on 16 vCPUs (AMD EPYC).", "r²SCAN runs of the wide cell without a guest, in the DFT code, 2 runs (240 atoms): 48 to 125 s each on 16 vCPUs (AMD EPYC, Intel Xeon).", "r²SCAN relaxation and single point of a guest at one site, in the DFT code, 6 runs (240 atoms): 584 to 1,281 s each on 16 vCPUs (AMD EPYC, Intel Xeon).", "HSE06 single points on r²SCAN's structures, in the DFT code (240 atoms): 6,105 s on 32 vCPUs (Intel Xeon).", "PBEsol search for the perfect crystal's volume, in the DFT code (4 atoms): 4 s on 8 vCPUs (AMD EPYC).", "PBEsol single points on r²SCAN's structures, in the DFT code, 4 runs (240 atoms): 288 to 941 s each on 16 vCPUs (AMD EPYC 9755, Intel Xeon 6975P-C, Intel Xeon Platinum 8488C)."]}